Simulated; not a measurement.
{"formula": "LiLuF4", "space_group": "I4_1/a", "property": "the elastic constants, and the bulk, shear and Young's moduli", "method": {"name": "small strains, starting from the crystal as relaxed in revPBE+D3", "program": "our DFT code", "run_in": "revPBE+D3", "as_run": ["Our DFT code strained the relaxed crystal, in revPBE+D3."], "in_general": "The cell is strained slightly along each independent direction, its atoms are relaxed, and the elastic constants are read from the stresses, in the ground state's own method and magnetic order. The moduli are Hill's means for a dense polycrystal at 0 K. They say how a perfect crystal gives at first, and nothing of when it yields or breaks. Our DFT code, VASP or ABINIT gives the forces and stresses, and our own scripts fit the constants to them. Outside our DFT code they also relax the atoms, and they correct VASP's stress for its cutoff."}, "notes": ["Our DFT code strained the relaxed crystal, in revPBE+D3."], "values": {"bulk_modulus_in_GPa": 82, "shear_modulus_in_GPa": 34, "Young's_modulus_in_GPa": 89}, "structure": {"origin_choice": 2, "cell": {"a": 5.171, "c": 10.653}, "sites": [["Li", "4a", 0, 0.25, 0.125], ["Lu", "4b", 0, 0.25, 0.625], ["F", "16f", 0.168, 0.0323, 0.7943]], "relaxed_in": "revPBE+D3", "starting_structure": "a guess, made by putting other elements into another crystal's structure, and relaxing or resizing it with learned potentials"}, "notes_on_the_results": {"notes": ["Elastic constants in GPa (atoms relaxed under strains of about 1%, x along a and y in the plane of a and b): C₁₁ = 126, C₁₂ = 51.5, C₁₃ = 57.9, C₃₃ = 157, C₄₄ = 37.7, C₆₆ = 22.9, C₁₆ = 11.5.", "A polycrystal, by Hill's mean: bulk modulus 82.1 GPa, shear modulus 33.6 GPa, Young's modulus 88.6 GPa, Poisson's ratio 0.32."]}, "run_times": {"this_calculation": ["Our DFT code, revPBE+D3 relaxation in a fixed cell for the elastic constants, 3 runs (12 atoms, 128 k-points): from 9 s (1 step) to 22 s (4 steps) on 4 vCPUs (AMD EPYC), summing to 52 s.", "Our DFT code, revPBE+D3 relaxation in a fixed cell for the elastic constants, 2 runs (12 atoms, 128 k-points, 4 steps): 8 to 13 s each on 16 vCPUs.", "Together these used 9.1 vCPU-minutes."]}}